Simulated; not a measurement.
{"property": "migration barrier, by several methods", "host": "Sc2O3", "host_structure": "bixbyite", "defect": "vacancy of O", "charge": 2, "unpaired_electrons": 0, "definition": "One hop of an atom of O into the fully charged vacancy, over the shortest distance between two sites of that element (in r²SCAN's perfect crystal, 2.73 Å), counted from the lower of its two ends. It had one elastic band, and no other path or form was sought, so it needn't be the barrier to long-range diffusion. That charge needn't be the stable one.", "in_every_method": "The structures are r²SCAN's, in fixed supercells on the host's r²SCAN lattice, and the other methods' values are at those. A method shares the doubts of those that it builds on. There is no zero-point, thermal or spin–orbit term, and the two functionals have no added dispersion term. The supercells have no spin polarisation. A charged cell has a uniform background, and no correction, which would nearly cancel in a barrier.", "check_against_measurements": "The measured barriers were in cubic halides, LiH, MgO and SrTiO₃, and all but one were under 1 eV, so they say little of other oxides, nitrides or higher charges, whose errors may be several times as large.", "methods": [{"method": "r²SCAN", "program": "dft", "how": "Plane-wave PAW DFT at 520 eV, in 320 sites. The structures were relaxed with Γ alone, and the value is from single points with one mean-value k-point.", "known_error": "It missed 18 measured barriers of vacancies in simple salts and oxides by 0.10 eV on average (at worst 0.34 too low).", "barrier_eV": 0.94, "energies_of_the_band's_images_as_relaxed_eV": [0.0, 0.21, 0.72, 0.94, 0.71, 0.2, 0.0]}, {"method": "HSE06", "program": "dft", "how": "r²SCAN's value, plus the change from r²SCAN to HSE06 in self-consistent single points, in 80 sites at 520 eV with 2×2×2 k-points.", "known_error": "It missed 18 measured barriers of vacancies in simple salts and oxides by 0.12 eV on average (at worst 0.38 too low).", "barrier_eV": 0.91}, {"method": "RPA+ on r²SCAN's orbitals", "program": "dft", "how": "r²SCAN's value, plus the change from r²SCAN to exact exchange with random-phase correlation and a local short-range correction, evaluated once on r²SCAN's orbitals. That is for the whole cell of 80 sites at 500 eV, without the cores' correlation, at the one k-point (½, ½, 0).", "known_error": "It missed 18 measured barriers of vacancies in simple salts and oxides by 0.09 eV on average (at worst 0.33 too low). Another k-point moved its change by up to 0.24 eV in a test with a small gap, and by 0.03 or less in four others.", "barrier_eV": 1.01, "each_run_with_its_scf": ["15.8 minutes on 32 vCPUs, with 20 GiB", "17.6 minutes on 32 vCPUs, with 20 GiB"]}, {"method": "RPA+ on HSE06's orbitals", "program": "dft", "how": "HSE06's value, plus the change from HSE06 to exact exchange with random-phase correlation and a local short-range correction, evaluated once on HSE06's orbitals. That is for the whole cell of 80 sites at 500 eV, without the cores' correlation, at the one k-point (½, ½, 0).", "known_error": "It missed 18 measured barriers of vacancies in simple salts and oxides by 0.09 eV on average (at worst 0.34 too low). Other k-points moved its change by up to 0.05 eV in five hops in Si and Ge.", "barrier_eV": 1.01, "each_run_with_its_scf": ["17.3 minutes on 32 vCPUs, with 22 GiB", "15.5 minutes on 32 vCPUs, with 22 GiB"]}, {"method": "CCSD(T) embedded in RPA+", "program": "dft", "how": "The value in RPA+ on HSE06's orbitals, plus the change when coupled cluster with singles, doubles and perturbative triples replaces it for 64 electrons on and around 4 O and 4 Sc, in the same cell and at the same k-point. It keeps about 8 to 11 virtual natural orbitals for each occupied one, with an MP2 correction for more. The rest of the crystal stays in RPA+.", "known_error": "It missed 18 measured barriers of vacancies in simple salts and oxides by 0.09 eV on average (at worst 0.34 too low). A larger region or more virtual orbitals moved it by up to 0.03 eV in five simple closed-shell hops.", "barrier_eV": 1.0, "each_run_with_its_scf_and_rpa": ["47.6 minutes on 32 vCPUs, with 42 GiB", "53.8 minutes on 32 vCPUs, with 43 GiB"]}], "warnings_in_those_runs": {"correlation_precision": "With these settings, the correlated method runs partly below double precision."}, "structures": {"about": "r²SCAN's places in the smaller cell, in Å, of the atoms near the change, at the minimum and then at the saddle, where like atoms are paired by nearness. A star marks CCSD(T)'s region.", "unit_cell_ang": [[-4.918, 4.918, 4.918], [4.918, -4.918, 4.918], [4.918, 4.918, -4.918]], "supercell_ang": [[0.0, 9.835, 0.0], [9.835, 0.0, 0.0], [0.0, 0.0, -9.835]], "atoms": ["O* 0.00 0.00 0.00 → -1.09 0.15 0.40", "Sc* -0.80 -1.51 1.20 → -0.88 -1.54 1.28", "Sc* -1.24 1.20 -1.14 → -1.39 1.27 -1.14", "Sc* 1.44 0.78 1.47 → 1.49 0.81 1.60", "Sc* 1.45 -1.34 -1.04 → 1.54 -1.48 -1.11", "O* 0.09 -0.40 2.66 → 0.17 -0.43 2.67", "O* -2.08 2.40 0.30 → -2.15 2.67 0.26", "O* 0.57 -2.68 0.38 → 0.57 -2.62 0.35", "O 2.78 -0.39 0.27 → 2.64 -0.39 0.29", "O -2.10 -0.37 -2.20 → -2.11 -0.36 -2.28", "O 0.20 2.21 -1.98 → 0.20 2.15 -1.92", "Sc -3.57 1.62 1.57 → -3.48 1.59 1.52", "O -2.16 -2.54 -0.04 → -2.18 -2.66 -0.02", "O 0.05 -2.27 -2.29 → 0.06 -2.28 -2.30", "Sc -3.55 -1.47 -1.18 → -3.49 -1.46 -1.14"]}, "run_times": ["r²SCAN relaxation of the crystal, in the DFT code (40 atoms): 24 s on 16 vCPUs (AMD EPYC).", "r²SCAN relaxation, in the DFT code, 4 runs (79 to 319 atoms): 15 to 83 s each on 16 vCPUs (AMD EPYC).", "r²SCAN elastic band, in the DFT code, 2 runs (79 to 319 atoms): 39 to 227 s each on 32 vCPUs (AMD EPYC).", "r²SCAN single point, in the DFT code, 4 runs (79 to 319 atoms): 22 to 103 s each on 16 vCPUs (AMD EPYC).", "HSE06 single point, in the DFT code, 2 runs (79 atoms): 91 to 93 s each on 16 vCPUs (AMD EPYC).", "RPA+ single point on r²SCAN's orbitals, in the DFT code, 2 runs (79 atoms): 947 to 1,058 s each on 32 vCPUs (AMD EPYC).", "RPA+ single point on HSE06's orbitals, in the DFT code, 2 runs (79 atoms): 931 to 1,040 s each on 32 vCPUs (AMD EPYC).", "CCSD(T) within RPA+ single point on HSE06's orbitals, in the DFT code, 2 runs (79 atoms): 2,858 to 3,232 s each on 32 vCPUs (AMD EPYC)."]}